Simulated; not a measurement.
{"formula": "Ag3SnAs7", "space_group": "P2_1/m", "property": "orbital make-up of the electronic states", "method": {"name": "r²SCAN, with Löwdin's projections of the states", "program": "our DFT code", "known_error": "In our tests on 61 crystals, our DFT code and VASP agreed within 0.05 eV on a centre and 1 point on a share nine times in ten, but another choice of orbitals often changes a share by 10 to 60% of itself, and typically moves a centre by 0.1 eV, or by 0.3 for an early metal's d and 0.7 for a metal's p."}, "notes": ["Our DFT code projects the states on free atoms' orbitals, made orthogonal by Löwdin's method, and our own script averages over energy, so counts and shares are approximate.", "A shell's centre is the mean energy of the middle 80% of its filled states, over all its element's atoms, and its marks are the means around their 10% and 90% points. Its count includes its share of the bonds, so a formally empty shell has one too.", "Energies are from the valence-band top, and states are counted down to −12 eV, or −17 for Sn 5s, Sn 5p, As 4s and As 4p. A shell may have gaps between its marks, so its centre is a mean and needn't be a level. Weight in a distant band can pull a mark far out, and the centre too.", "The shares of the highest filled and the lowest empty state are means over any states that are degenerate with them. Those within 0.3 eV can differ, since a flatter band nearby can outweigh that state.", "The rest of the states lies in shells that aren't named, such as most elements' outer s, or in no orbital, as between the atoms. Most metals' empty p shells aren't projected on, so their neighbours' counts and shares take in part of that weight.", "These states are calculated without spin–orbit coupling, which would split Sn 5p."], "caution": "The crystal's structure or ground state is in some doubt; see the notes after the results.", "values": {"filled_shells": {"Ag 4d": {"electrons_per_atom": 9.8, "centre_eV": -4.7, "lower_mark_eV": -5.5, "upper_mark_eV": -3.4}, "Sn 5s": {"electrons_per_atom": 1.5, "centre_eV": -7.63, "lower_mark_eV": -11.1, "upper_mark_eV": -2.9}, "Sn 5p": {"electrons_per_atom": 2.5, "centre_eV": -3.71, "lower_mark_eV": -9.4, "upper_mark_eV": -1.1}, "As 4s": {"electrons_per_atom": 1.7, "centre_eV": -11.15, "lower_mark_eV": -14.1, "upper_mark_eV": -5.0}, "As 4p": {"electrons_per_atom": 3.4, "centre_eV": -3.62, "lower_mark_eV": -8.3, "upper_mark_eV": -1.0}}, "shares_within_0.3_eV_of_the_valence_band_top_percent": {"As 4p": 76, "Ag 4d": 12, "As 4s": 5, "Sn 5p": 2, "the rest": 5}, "shares_within_0.3_eV_of_the_conduction_band_bottom_percent": {"As 4p": 36, "As 4s": 15, "Sn 5s": 12, "Sn 5p": 9, "Ag 4d": 4, "the rest": 24}, "shares_of_the_highest_filled_state_percent": {"As 4p": 78, "Ag 4d": 13, "As 4s": 4, "Sn 5p": 1, "the rest": 4}, "shares_of_the_lowest_empty_state_percent": {"As 4p": 36, "As 4s": 16, "Sn 5s": 11, "Sn 5p": 6, "Ag 4d": 4, "the rest": 28}}, "structure": {"cell": {"a": 6.731, "b": 11.744, "c": 6.804, "beta": 107.21}, "sites": [["Ag", "2e", 0.0484, 0.25, 0.3018], ["Ag", "4f", 0.3121, 0.6202, 0.6968], ["Sn", "2e", 0.6925, 0.25, 0.9499], ["As", "2e", 0.2888, 0.25, 0.7031], ["As", "4f", 0.1766, 0.0738, 0.8308], ["As", "4f", 0.2011, 0.5951, 0.2969], ["As", "4f", 0.2844, 0.0949, 0.2033]], "relaxed_in": "r²SCAN", "starting_structure": "a guess, made by putting other elements into another crystal's structure, and relaxing or resizing it with learned potentials"}, "ground_state": {"method": "r²SCAN", "program": "our DFT code", "energy_above_hull_meV_per_atom": 0, "magnetic_order": "none"}, "notes_on_the_results": {"notes": ["The remaining notes are on the crystal's structure and ground state.", "In r²SCAN, a gap as narrow as this crystal's is often half the real one, or less."]}, "run_times": {"this_property": ["Our DFT code, r²SCAN single point with density of states (22 atoms, 75 k-points, 405-point k-mesh for the density of states): 3.0 min on 16 vCPUs (Intel Xeon)."]}}